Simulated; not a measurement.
{"series": "Tensile strength of grain boundaries of Mo (bcc) with O", "what_changes": "the boundary, and with it the coverage", "about": "These values are gathered from the members' own records, and the series may have further members that aren't given here. A pair of members is compared in the methods that have both. The methods disagree on it if two put it in opposite orders, each by more than any stated margin, and it's otherwise too close to tell if one is within that margin. Signs are counted likewise. A percentage is null where the mean size is within the margin. Agreement between methods doesn't show that they're right.", "quantities": [{"quantity": "the ideal tensile strength, in GPa", "methods_and_checks": ["Plane-wave PAW DFT in VASP 6.6.1 (our patched build, which its runs name), at 0 K, without vibrations or spin–orbit coupling. A periodic bicrystal is stretched along its boundaries' normal, with its width held at the bulk's and no shear strain, and its atoms are relaxed at each step. The strength is the highest normal stress on that path. r²SCAN, PBEsol and RPBE each have a path of their own, on their own lattice and with their own random shaking. The cell is too small for a crack or a dislocation to start locally, so this is an ideal strength, far above a real one. In our tests, other shaking and a finer k-mesh changed 15 strengths of six boundaries by a median 2%, but one by over 10% (Cu with Bi), and moved Cu's stresses before the peak by up to 9% of its strength, and Al's by about 5%. Merely rerunning an Ir boundary that rearranges changed its strength by up to 12%. Doubling the cell's narrow side lowered the strength of Mo's Σ5 (310) by 11%, and made the Σ3 (111) of Mo and W give way sooner too, but didn't change that of NiAl's Σ5 (310). A second code, our DFT code, with the unstretched cell's height and shear relaxed, gave seven r²SCAN strengths from 5% lower to 0.5% higher. This sort passed its lab check, of the sign of a guest's effect in metals, but with no margin. By the median of two or three boundaries, r²SCAN had the right sign for 36 of 37 pairs of guest and metal that mechanical tests find embrittled, and for 4 of 6 that they find strengthened. Three of those six changes are within 2% of zero, and it wrongly has Th weaken Ir by about 30%. Two more pairs had too few values. Most of the measurements are loose, and the strengths' sizes are unchecked."], "members": [{"member": "Σ3 (111)[1-10] symmetric tilt boundary, at 5.8 atoms per nm²", "note": "In r²SCAN, PBEsol and RPBE, the boundary with O has a step that didn't converge, so its highest stress is less sure. In r²SCAN, PBEsol and RPBE, the boundary with O had parted by its highest stress, with no bond left between the grains' own atoms, so that stress is what the guest's own bonds bear across the gap, and not what the intact boundary bore.", "r²SCAN": 29.3, "PBEsol": 30.0, "RPBE": 24.7}, {"member": "Σ5 (310)[001] symmetric tilt boundary, at 3.2 atoms per nm²", "note": "In r²SCAN and PBEsol, the boundary with O gave way in part before its highest stress, so that is a rearranged structure's, and may depend much on the steps and the shaking. In RPBE, the boundary with O left its starting form before its highest stress, as neighbours slid by over 1 Å, so that is a rearranged structure's.", "r²SCAN": 25.6, "PBEsol": 29.2, "RPBE": 22.6}, {"member": "Σ9 (114)[1-10] symmetric tilt boundary, at 4.7 atoms per nm²", "note": "In RPBE, the boundary with O left its starting form before its highest stress, as neighbours slid by over 1 Å, so that is a rearranged structure's.", "r²SCAN": 21.8, "PBEsol": 24.1, "RPBE": 19.9}], "agreement": {"margin": 1.5, "all methods": {"on_each_member's_sign": {"agree": 3, "disagree": 0}, "on_each_pair's_order": {"agree": 2, "disagree": 0, "too_close_to_tell": 1}}, "PBEsol against r²SCAN": {"on_each_member's_sign": {"agree": 3, "disagree": 0}, "on_each_pair's_order": {"agree": 2, "disagree": 0, "too_close_to_tell": 1}, "mean_difference": 2.2, "mean_absolute_difference_as_percent_of_the_mean_size": 8.6, "mean_absolute_difference_in_changes_between_members_as_percent_of_their_mean_size": 38.7}, "RPBE against r²SCAN": {"on_each_member's_sign": {"agree": 3, "disagree": 0}, "on_each_pair's_order": {"agree": 3, "disagree": 0}, "mean_difference": -3.17, "mean_absolute_difference_as_percent_of_the_mean_size": 12.4, "mean_absolute_difference_in_changes_between_members_as_percent_of_their_mean_size": 36.0}}}, {"quantity": "its change from that of the clean boundary, in per cent", "methods_and_checks": ["Plane-wave PAW DFT in VASP 6.6.1 (our patched build, which its runs name), at 0 K, without vibrations or spin–orbit coupling. A periodic bicrystal is stretched along its boundaries' normal, with its width held at the bulk's and no shear strain, and its atoms are relaxed at each step. The strength is the highest normal stress on that path. r²SCAN, PBEsol and RPBE each have a path of their own, on their own lattice and with their own random shaking. The cell is too small for a crack or a dislocation to start locally, so this is an ideal strength, far above a real one. In our tests, other shaking and a finer k-mesh changed 15 strengths of six boundaries by a median 2%, but one by over 10% (Cu with Bi), and moved Cu's stresses before the peak by up to 9% of its strength, and Al's by about 5%. Merely rerunning an Ir boundary that rearranges changed its strength by up to 12%. Doubling the cell's narrow side lowered the strength of Mo's Σ5 (310) by 11%, and made the Σ3 (111) of Mo and W give way sooner too, but didn't change that of NiAl's Σ5 (310). A second code, our DFT code, with the unstretched cell's height and shear relaxed, gave seven r²SCAN strengths from 5% lower to 0.5% higher. This sort passed its lab check, of the sign of a guest's effect in metals, but with no margin. By the median of two or three boundaries, r²SCAN had the right sign for 36 of 37 pairs of guest and metal that mechanical tests find embrittled, and for 4 of 6 that they find strengthened. Three of those six changes are within 2% of zero, and it wrongly has Th weaken Ir by about 30%. Two more pairs had too few values. Most of the measurements are loose, and the strengths' sizes are unchecked."], "members": [{"member": "Σ3 (111)[1-10] symmetric tilt boundary, at 5.8 atoms per nm²", "note": "In r²SCAN, PBEsol and RPBE, the boundary with O has a step that didn't converge, so its highest stress is less sure. In r²SCAN, PBEsol and RPBE, the boundary with O had parted by its highest stress, with no bond left between the grains' own atoms, so that stress is what the guest's own bonds bear across the gap, and not what the intact boundary bore.", "r²SCAN": -22.8, "PBEsol": -24.1, "RPBE": -27.2}, {"member": "Σ5 (310)[001] symmetric tilt boundary, at 3.2 atoms per nm²", "note": "In r²SCAN and PBEsol, the boundary with O gave way in part before its highest stress, so that is a rearranged structure's, and may depend much on the steps and the shaking. In RPBE, the boundary with O left its starting form before its highest stress, as neighbours slid by over 1 Å, so that is a rearranged structure's.", "r²SCAN": -17.2, "PBEsol": -6.7, "RPBE": -14.6}, {"member": "Σ9 (114)[1-10] symmetric tilt boundary, at 4.7 atoms per nm²", "note": "In RPBE, the boundary with O left its starting form before its highest stress, as neighbours slid by over 1 Å, so that is a rearranged structure's.", "r²SCAN": -20.2, "PBEsol": -18.6, "RPBE": -19.8}], "agreement": {"margin": 10.0, "all methods": {"on_each_member's_sign": {"agree": 2, "disagree": 0, "too_close_to_tell": 1}, "on_each_pair's_order": {"agree": 0, "disagree": 0, "too_close_to_tell": 3}}, "PBEsol against r²SCAN": {"on_each_member's_sign": {"agree": 2, "disagree": 0, "too_close_to_tell": 1}, "on_each_pair's_order": {"agree": 0, "disagree": 0, "too_close_to_tell": 3}, "mean_difference": 3.6, "mean_absolute_difference_as_percent_of_the_mean_size": 22.3, "mean_absolute_difference_in_changes_between_members_as_percent_of_their_mean_size": null}, "RPBE against r²SCAN": {"on_each_member's_sign": {"agree": 3, "disagree": 0}, "on_each_pair's_order": {"agree": 0, "disagree": 0, "too_close_to_tell": 3}, "mean_difference": -0.467, "mean_absolute_difference_as_percent_of_the_mean_size": 12.3, "mean_absolute_difference_in_changes_between_members_as_percent_of_their_mean_size": null}}}]}